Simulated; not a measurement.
{"material": "Fm-3m NbN(100) on I-42d CuAlSe₂(110)", "family": "metals on semiconductors and insulators", "design": {"substrate": "CuAlSe2", "film": "NbN", "fit": 1}, "method": "One abrupt interface between two stoichiometric slabs in vacuum, at 0 K, with the film strained to the substrate. Indices are on the axes of each space group's standard setting. Each crystal was relaxed beforehand in r²SCAN+rVV10 in VASP. The learned potential PET-MAD ranked its faces and endings, and with D3 chose the arrangement, and but for magnetic metals and some other magnets set the film's thinning and inner displacements and each slab's far face, which DFT holds as they are. r²SCAN+rVV10 in our DFT code (PAW, 480 eV, dipole correction) relaxed up to 6 Å on each side of the interface, and the same atoms of each slab alone, for up to three pairs of endings. The values are those of the pair with the highest work of separation less the cost of its two cuts, which is the potential's less what the bare slabs gain in DFT. Band edges are those of the unstrained bulk crystals in HSE06, plus any spin–orbit shift from r²SCAN in VASP, lined up by the atoms' potentials in each slab's middle, and followed to the interface along any field there.", "check_against_measurements": {"summary": "The barriers were compared with published measurements on 249 pairs, whatever face was measured and with a pair's two barriers related by its measured gap, and were 0.45 eV off for electrons and 0.53 for holes (root mean square), with the largest misses on wide gaps. Their differences between two substrates under one metal beat predicting none, though for electrons only narrowly without the gaps of over 5 eV, but those between two metals on one substrate didn't: they were 0.44 eV off against 0.38, though 70% of those measured at 0.2 eV or more had the right sign. The works were compared with those of 62 pairs, mostly from liquid drops on ceramics or glass and then raised by 28% (the median by which the solid metals' calculated surface energies exceed their liquids' measured surface tensions), and were 0.76 J/m² too high on average, most of all on nitrides, SiC and diamond, and their differences were worse than predicting none (1.04 against 0.54 J/m²). The dipole is unchecked. Where two metals' barriers were calculated to differ by 0.65 eV or more, the measured difference was typically a third of that, so a ranking of metals is the calculation's, and may not hold in real contacts. The 25 electron barriers that were calculated at 0.6 eV or less, with 1.5 eV or more for holes, were 0.5 eV too low on average. About a fifth of the library was added after this comparison: most of its magnets, ordered alloys and semimetals, every crystal of over 24 atoms, and those with Pr, Nd or a noble gas. Eleven electron barriers with those metals, seven of them Cr's, were then 0.77 eV off, or 0.43 without Cr on BN, which was 2.2 eV too low. Three more were stopped unfinished.", "properties": {"electron barrier": {"bar": "missed, with an error in a change of substrate of 0.63 eV, against a bar of 0.40 and 1.31 for predicting no change", "least_change_taken_as_resolved": "0.65 eV"}, "hole barrier": {"bar": "missed, with an error in a change of substrate of 0.80 eV, against a bar of 0.40 and 1.71 for predicting no change", "least_change_taken_as_resolved": "0.8 eV"}}, "failed": {"a barrier's change between two metals on one substrate": "an error of 0.44 eV, against a bar of 0.40 and 0.38 for predicting no change", "work of separation": "an error in a change of 1.04 J/m², against a bar of 0.45 and 0.54 for predicting no change"}}, "known_limit": "Against measurements of liquid metals on crystals with a gap, this method's works of separation did worse than predicting no change. They are those of ideal, clean faces, and can be many times the measured ones, above all on diamond, SiC and nitrides. Our DFT code often warns that a k-mesh, which is shifted off Γ, lacks the crystal's symmetry. For 107 bulk crystals with that warning, the HSE06 gaps were within 0.1 eV of VASP's. Its effect on the slabs is untested.", "warnings": ["Nothing tests how far the two crystals would react in time, or whether this interface could be grown. Other faces, endings or oxygen contents can give very different values."], "caution": "Some of these results are doubtful; see the notes after them.", "substrate": {"formula": "CuAlSe2", "space_group": "I-42d", "lattice_lengths_A": [5.575, 5.575, 11.013], "face": "(110)", "cells_in_the_ending": 1, "outer_planes_before_relaxing": "CuAlSe₂, CuAlSe₂ at 2.0 Å", "on_the_relaxed_bare_face": "each element's outermost atom lies at a depth of 0.0 Å for Se, 1.0 Å for Cu and 1.1 Å for Al", "hse06_gap_eV": 2.31, "r2scan_rvv10_gap_without_spin_orbit_coupling_eV": 1.52, "spin_orbit_coupling_included": true, "bare_ionisation_energy_eV": 6.0, "bare_electron_affinity_eV": 3.69}, "film": {"formula": "NbN", "space_group": "Fm-3m", "lattice_lengths_A": [4.404, 4.404, 4.404], "face": "(100)", "cells_in_the_ending": 1, "outer_planes_before_relaxing": "NbN, NbN at 2.2 Å", "on_the_relaxed_bare_face": "each element's outermost atom lies at a depth of 0.0 Å for N and 0.3 Å for Nb", "note": "The lattice lengths are the unstrained crystal's, and the bare levels the strained film's.", "bare_work_function_eV": 3.05}, "fit": "9 cells of NbN(100) on 2 of CuAlSe₂(110), with [01-3] along [1-11], in 86.8 Å² and 204 atoms; the film is strained by +2.6% and −3.0% in the plane and +0.4% along its normal", "values": {"electron_barrier_eV": 1.03, "hole_barrier_eV": 1.28, "work_of_separation_J_per_m2": 0.98, "shortest_distance_across_A": 1.87, "interface_dipole_eV": -1.67}, "standard_errors": {}, "definitions": {"electron_barrier_eV": "The substrate's conduction edge less the Fermi level.", "hole_barrier_eV": "The Fermi level less the substrate's valence edge.", "work_of_separation_J_per_m2": "The energy to part the interface into two relaxed slabs, with the film still strained.", "shortest_distance_across_A": "The shortest distance between an atom of the substrate and one of the film.", "interface_dipole_eV": "How far joining raises the film's levels against the substrate's, from where a common vacuum level puts them."}, "search": ["the learned potential PET-MAD, with D3's dispersion, relaxed 32 placings, and has a work of separation of 0.85 J/m² for this one", "CuAlSe₂ ends, before relaxing and in one cell of its face, in CuAlSe₂, CuAlSe₂ at 2.0 Å", "NbN ends, before relaxing and in one cell of its face, in NbN, NbN at 2.2 Å"], "other_endings": [], "bonding": "shortest distance across 1.87 Å (N–Al, the film's atom first); contacts within 1.17 times their covalent radii and 0.7 Å of both atoms' shortest: N–Al 1.2 per nm² at 1.87 Å, Nb–Al 1.2 per nm² at 2.74 Å, Nb–Se 5.8 per nm² at 2.78–3.10 Å, Nb–Cu 2.3 per nm² at 3.24–3.45 Å", "structure": {"cell_A": [[6.772, 0.0, 0.0], [2.408, 12.822, 0.0], [0.0, 0.0, 50.4]], "symbols": "Se Cu Al Se Se Cu Al Se Se Cu Al Se Se Cu Al Se Se Cu Al Se Se Cu Al Se Se Cu Al Se Se Cu Al Se Se Cu Al Se Se Cu Al Se Se Cu Al Se Se Cu Al Se Se Cu Al Se Se Cu Al Se Se Cu Al Se Se Cu Al Se Se Cu Al Se Se Cu Al Se Se Cu Al Se Se Cu Al Se Se Cu Al Se Se Cu Al Se Se Cu Al Se Se Cu Al Se Nb N Nb N Nb N Nb N Nb N Nb N Nb N Nb N Nb N Nb N Nb N Nb N Nb N Nb N Nb N Nb N Nb N Nb N Nb N Nb N Nb N Nb N Nb N Nb N Nb N Nb N Nb N Nb N Nb N Nb N Nb N Nb N Nb N Nb N Nb N Nb N Nb N Nb N Nb N Nb N Nb N Nb N Nb N Nb N Nb N Nb N Nb N Nb N Nb N Nb N Nb N Nb N Nb N Nb N", "substrate_atoms": 96, "positions_from_the_learned_potential_A": [[3.43, 2.43, 7.33], [5.29, 3.4, 8.34], [3.07, 0.43, 8.37], [5.69, 5.7, 7.72], [2.34, 5.48, 9.66], [2.54, 2.91, 9.47], [9.13, 12.81, 9.68], [6.88, 2.39, 9.73], [5.7, 5.61, 11.66], [5.8, 12.8, 11.58], [5.72, 3.22, 11.64], [3.46, 2.4, 11.67], [6.8, 2.41, 13.61], [6.77, 0.0, 13.62], [2.3, 3.21, 13.62], [2.32, 5.6, 13.63], [3.41, 2.4, 15.58], [5.68, 3.21, 15.59], [3.39, 0.0, 15.59], [5.71, 5.62, 15.6], [2.33, 5.62, 17.55], [2.3, 3.21, 17.56], [6.77, 0.0, 17.56], [6.8, 2.4, 17.57], [5.7, 5.6, 19.53], [3.39, 0.0, 19.53], [5.68, 3.21, 19.53], [3.42, 2.41, 19.54], [6.8, 2.41, 21.5], [6.77, 0.0, 21.5], [2.3, 3.21, 21.5], [2.32, 5.6, 21.51], [3.41, 2.4, 23.47], [5.68, 3.21, 23.48], [3.39, 0.0, 23.48], [5.71, 5.62, 23.48], [2.31, 5.6, 25.46], [2.35, 3.18, 25.51], [0.02, 0.05, 25.42], [6.82, 2.45, 25.46], [5.63, 5.64, 27.52], [5.96, 12.81, 27.33], [5.7, 3.24, 27.43], [3.5, 2.35, 27.48], [6.94, 2.19, 29.22], [8.89, 12.72, 28.89], [2.42, 2.99, 29.55], [2.18, 5.34, 29.34], [8.02, 8.85, 7.33], [3.1, 9.81, 8.34], [7.66, 6.84, 8.37], [3.5, 12.11, 7.72], [6.93, 11.89, 9.66], [7.13, 9.32, 9.47], [4.54, 6.4, 9.68], [4.7, 8.8, 9.73], [3.52, 12.02, 11.66], [1.21, 6.39, 11.58], [3.53, 9.63, 11.64], [8.05, 8.81, 11.67], [4.62, 8.82, 13.61], [4.59, 6.41, 13.62], [6.88, 9.62, 13.62], [6.91, 12.01, 13.63], [8.0, 8.81, 15.58], [3.5, 9.62, 15.59], [7.98, 6.41, 15.59], [3.53, 12.03, 15.6], [6.92, 12.03, 17.55], [6.88, 9.62, 17.56], [4.59, 6.41, 17.56], [4.61, 8.81, 17.57], [3.52, 12.01, 19.53], [7.98, 6.41, 19.53], [3.5, 9.62, 19.53], [8.01, 8.82, 19.54], [4.62, 8.82, 21.5], [4.59, 6.41, 21.5], [6.88, 9.62, 21.5], [6.91, 12.01, 21.51], [8.0, 8.81, 23.47], [3.5, 9.62, 23.48], [7.98, 6.41, 23.48], [3.53, 12.03, 23.48], [6.98, 11.97, 25.37], [6.84, 9.56, 25.41], [4.57, 6.38, 25.46], [4.58, 8.77, 25.44], [3.64, 11.99, 27.29], [7.93, 6.4, 27.44], [3.35, 9.62, 27.3], [7.9, 8.81, 27.42], [4.46, 9.01, 29.3], [4.1, 6.68, 29.2], [6.88, 9.63, 29.48], [6.77, 12.09, 29.45], [6.72, 3.78, 42.79], [4.7, 3.06, 43.07], [4.7, 3.08, 40.87], [6.71, 3.79, 40.67], [6.71, 3.78, 38.51], [4.7, 3.06, 38.51], [4.65, 3.32, 36.35], [6.76, 3.66, 36.31], [6.68, 4.03, 34.11], [4.73, 3.03, 34.14], [4.71, 3.18, 32.05], [6.72, 3.91, 31.92], [8.0, 6.63, 42.79], [5.99, 5.91, 43.07], [5.99, 5.93, 40.87], [8.0, 6.64, 40.67], [8.0, 6.62, 38.51], [5.99, 5.91, 38.51], [6.04, 5.82, 36.34], [7.98, 6.84, 36.31], [8.0, 6.63, 34.07], [5.91, 6.19, 34.18], [5.99, 5.95, 32.11], [7.97, 6.81, 31.86], [3.97, 5.2, 42.79], [1.96, 4.49, 43.07], [1.96, 4.5, 40.87], [3.97, 5.21, 40.67], [3.97, 5.2, 38.51], [1.96, 4.49, 38.51], [1.87, 4.68, 36.37], [3.89, 5.46, 36.33], [4.04, 5.16, 34.13], [2.0, 4.52, 34.17], [1.89, 4.81, 31.97], [3.98, 5.32, 31.96], [2.52, 9.47, 42.79], [7.28, 8.76, 43.07], [7.27, 8.77, 40.87], [2.52, 9.49, 40.67], [2.52, 9.47, 38.51], [7.27, 8.76, 38.51], [7.18, 9.01, 36.37], [2.46, 9.74, 36.31], [2.57, 9.47, 34.06], [7.3, 8.79, 34.21], [7.33, 8.82, 32.03], [2.47, 9.63, 31.85], [5.26, 8.05, 42.79], [3.25, 7.34, 43.07], [3.24, 7.35, 40.87], [5.26, 8.06, 40.67], [5.26, 8.05, 38.51], [3.24, 7.34, 38.51], [3.23, 7.63, 36.37], [5.33, 7.95, 36.36], [5.2, 8.31, 34.18], [3.27, 7.31, 34.16], [3.23, 7.55, 32.06], [5.28, 8.1, 32.02], [3.81, 12.32, 42.79], [8.56, 11.61, 43.07], [8.56, 11.62, 40.87], [3.8, 12.34, 40.67], [3.8, 12.32, 38.51], [8.56, 11.61, 38.51], [8.57, 11.89, 36.37], [3.87, 12.26, 36.24], [3.74, 12.57, 33.96], [8.56, 11.6, 34.12], [8.49, 11.88, 31.98], [3.78, 12.37, 31.73], [6.55, 10.9, 42.79], [4.53, 10.19, 43.07], [4.53, 10.2, 40.87], [6.55, 10.91, 40.67], [6.55, 10.9, 38.51], [4.53, 10.19, 38.51], [4.6, 10.15, 36.32], [6.53, 11.17, 36.38], [6.52, 10.86, 34.2], [4.46, 10.46, 34.13], [4.47, 10.14, 32.02], [6.5, 10.98, 32.12], [2.69, 2.35, 42.79], [0.67, 1.64, 43.07], [0.67, 1.65, 40.87], [2.68, 2.36, 40.67], [2.68, 2.35, 38.51], [0.67, 1.64, 38.51], [0.72, 1.57, 36.35], [2.65, 2.54, 36.18], [2.68, 2.39, 33.84], [0.62, 1.89, 34.1], [0.66, 1.68, 31.93], [2.7, 2.51, 31.39], [5.43, 0.93, 42.79], [3.41, 0.22, 43.07], [3.41, 0.23, 40.87], [5.42, 0.94, 40.67], [5.43, 0.93, 38.51], [3.41, 0.21, 38.51], [3.32, 0.45, 36.4], [5.35, 1.17, 36.28], [5.5, 0.93, 34.03], [3.43, 0.26, 34.12], [3.36, 0.33, 31.94], [5.38, 1.1, 31.88]], "relaxed_positions_A": [[3.43, 2.43, 7.33], [5.29, 3.4, 8.34], [3.07, 0.43, 8.37], [5.69, 5.7, 7.72], [2.34, 5.48, 9.66], [2.54, 2.91, 9.47], [9.13, 12.81, 9.68], [6.88, 2.39, 9.73], [5.7, 5.61, 11.66], [5.8, 12.8, 11.58], [5.72, 3.22, 11.64], [3.46, 2.4, 11.67], [6.8, 2.41, 13.61], [6.77, 0.0, 13.62], [2.3, 3.21, 13.62], [2.32, 5.6, 13.63], [3.41, 2.4, 15.58], [5.68, 3.21, 15.59], [3.39, 0.0, 15.59], [5.71, 5.62, 15.6], [2.33, 5.62, 17.55], [2.3, 3.21, 17.56], [6.77, 0.0, 17.56], [6.8, 2.4, 17.57], [5.7, 5.6, 19.53], [3.39, 0.0, 19.53], [5.68, 3.21, 19.53], [3.42, 2.41, 19.54], [6.8, 2.41, 21.5], [6.77, 0.0, 21.5], [2.3, 3.21, 21.5], [2.32, 5.6, 21.51], [3.41, 2.4, 23.47], [5.68, 3.21, 23.48], [3.39, 0.0, 23.48], [5.71, 5.62, 23.48], [2.29, 5.62, 25.47], [2.3, 3.22, 25.45], [0.03, 0.02, 25.44], [6.8, 2.43, 25.45], [5.61, 5.64, 27.52], [6.03, 12.76, 27.43], [5.67, 3.23, 27.41], [3.48, 2.32, 27.35], [6.83, 2.22, 29.26], [8.78, 12.75, 28.79], [2.35, 3.0, 29.34], [2.12, 5.35, 29.43], [8.02, 8.85, 7.33], [3.1, 9.81, 8.34], [7.66, 6.84, 8.37], [3.5, 12.11, 7.72], [6.93, 11.89, 9.66], [7.13, 9.32, 9.47], [4.54, 6.4, 9.68], [4.7, 8.8, 9.73], [3.52, 12.02, 11.66], [1.21, 6.39, 11.58], [3.53, 9.63, 11.64], [8.05, 8.81, 11.67], [4.62, 8.82, 13.61], [4.59, 6.41, 13.62], [6.88, 9.62, 13.62], [6.91, 12.01, 13.63], [8.0, 8.81, 15.58], [3.5, 9.62, 15.59], [7.98, 6.41, 15.59], [3.53, 12.03, 15.6], [6.92, 12.03, 17.55], [6.88, 9.62, 17.56], [4.59, 6.41, 17.56], [4.61, 8.81, 17.57], [3.52, 12.01, 19.53], [7.98, 6.41, 19.53], [3.5, 9.62, 19.53], [8.01, 8.82, 19.54], [4.62, 8.82, 21.5], [4.59, 6.41, 21.5], [6.88, 9.62, 21.5], [6.91, 12.01, 21.51], [8.0, 8.81, 23.47], [3.5, 9.62, 23.48], [7.98, 6.41, 23.48], [3.53, 12.03, 23.48], [6.97, 11.98, 25.39], [6.84, 9.57, 25.43], [4.57, 6.39, 25.46], [4.57, 8.78, 25.46], [3.65, 11.99, 27.33], [7.92, 6.41, 27.47], [3.37, 9.61, 27.38], [7.9, 8.82, 27.43], [4.47, 8.97, 29.4], [4.05, 6.65, 29.2], [6.91, 9.55, 29.55], [6.76, 12.03, 29.56], [6.72, 3.76, 42.94], [4.7, 3.05, 43.22], [4.7, 3.06, 41.02], [6.71, 3.78, 40.82], [6.71, 3.76, 38.66], [4.7, 3.05, 38.66], [4.62, 3.29, 36.48], [6.71, 3.71, 36.43], [6.65, 4.03, 34.19], [4.74, 3.03, 34.25], [4.56, 3.06, 32.14], [6.65, 3.85, 32.05], [8.0, 6.61, 42.94], [5.99, 5.9, 43.22], [5.99, 5.91, 41.02], [8.0, 6.62, 40.82], [8.0, 6.61, 38.66], [5.99, 5.9, 38.66], [6.02, 5.86, 36.51], [7.92, 6.88, 36.48], [7.97, 6.66, 34.28], [5.88, 6.19, 34.33], [5.99, 5.88, 32.26], [7.96, 6.67, 32.07], [3.97, 5.19, 42.94], [1.96, 4.48, 43.22], [1.96, 4.49, 41.02], [3.97, 5.2, 40.82], [3.97, 5.19, 38.66], [1.96, 4.48, 38.66], [1.81, 4.73, 36.54], [3.88, 5.43, 36.47], [3.99, 5.16, 34.27], [1.94, 4.55, 34.32], [2.02, 4.58, 32.1], [3.99, 5.32, 32.05], [2.52, 9.46, 42.94], [7.28, 8.75, 43.22], [7.27, 8.76, 41.02], [2.52, 9.47, 40.82], [2.52, 9.46, 38.66], [7.27, 8.75, 38.66], [7.15, 9.05, 36.52], [2.43, 9.7, 36.41], [2.55, 9.44, 34.15], [7.26, 8.8, 34.36], [7.39, 8.8, 32.15], [2.44, 9.66, 31.92], [5.26, 8.04, 42.94], [3.25, 7.33, 43.22], [3.24, 7.34, 41.02], [5.26, 8.05, 40.82], [5.26, 8.04, 38.66], [3.24, 7.32, 38.66], [3.17, 7.6, 36.54], [5.29, 7.98, 36.51], [5.17, 8.31, 34.35], [3.27, 7.3, 34.31], [3.18, 7.55, 32.18], [5.27, 8.14, 32.22], [3.81, 12.31, 42.94], [8.56, 11.6, 43.22], [8.56, 11.61, 41.02], [3.8, 12.32, 40.82], [3.8, 12.31, 38.66], [8.56, 11.6, 38.66], [8.53, 11.83, 36.52], [3.83, 12.3, 36.37], [3.68, 12.52, 34.06], [8.55, 11.55, 34.28], [8.48, 11.92, 32.13], [3.75, 12.42, 31.8], [6.55, 10.89, 42.94], [4.54, 10.18, 43.22], [4.53, 10.19, 41.02], [6.55, 10.9, 40.82], [6.55, 10.89, 38.66], [4.53, 10.17, 38.66], [4.54, 10.16, 36.47], [6.46, 11.18, 36.49], [6.53, 10.89, 34.32], [4.45, 10.46, 34.26], [4.41, 10.14, 32.13], [6.48, 10.99, 32.27], [2.69, 2.34, 42.94], [0.67, 1.63, 43.22], [0.67, 1.64, 41.02], [2.68, 2.35, 40.82], [2.68, 2.34, 38.66], [0.67, 1.63, 38.66], [0.68, 1.59, 36.5], [2.6, 2.58, 36.39], [2.65, 2.46, 34.15], [0.6, 1.87, 34.22], [0.77, 1.84, 32.04], [2.75, 2.51, 31.11], [5.43, 0.91, 42.94], [3.41, 0.2, 43.22], [3.41, 0.21, 41.02], [5.43, 0.93, 40.82], [5.43, 0.91, 38.66], [3.41, 0.2, 38.66], [3.28, 0.48, 36.57], [5.34, 1.12, 36.43], [5.48, 0.88, 34.2], [3.37, 0.31, 34.21], [3.26, 0.42, 32.04], [5.4, 1.1, 32.04]], "largest_force_eV_per_A": 0.132}, "notes_on_the_results": {"warnings": ["Relaxation hadn't settled in the joined cell (0.13 eV/Å)."]}, "run_times": ["structure search with the learned potential PET-MAD and D3 (204 atoms): 352 s on 16 vCPUs (AMD EPYC).", "r²SCAN+rVV10 potentials and edges of a bulk crystal in our DFT code (8 atoms): 7 s on 16 vCPUs (AMD EPYC).", "HSE06 band edges of a bulk crystal in our DFT code (8 atoms): 10 s on 16 vCPUs (AMD EPYC).", "r²SCAN+rVV10 relaxation of a slab in our DFT code, 5 runs (96 to 204 atoms): 197 to 3,974 s each on 16 vCPUs (Intel Xeon).", "r²SCAN+rVV10 single point of a slab in our DFT code (204 atoms): 645 s on 60 vCPUs (Intel Xeon).", "r²SCAN+rVV10 single point of a slab in our DFT code, 2 runs (96 to 108 atoms): 228 to 234 s each on 16 vCPUs (AMD EPYC, Intel Xeon)."]}